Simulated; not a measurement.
{"formula": "Ag4Al", "space_group": "P2_13", "property": "plasma frequency and Fermi velocity", "method": {"name": "r²SCAN", "program": "The DFT code and BoltzTraP2 26.3.1", "known_error": "In our tests on 28 metals, its plasma frequencies missed the measured ones by 13% in the median and were mostly too high, most of all in the magnets Fe and FeSn, at 1.7 and 2.6 times the measured."}, "notes": ["BoltzTraP2 interpolated the bands from 48 irreducible k-points. The sums over the Fermi surface are at 300 K, without spin–orbit coupling. The plasma frequency is Drude's, unscreened. All electrons are taken to have one mean free path λ, which isn't calculated. Correlations that make electrons heavier are left out."], "caution": "The crystal's structure or ground state is in some doubt; see the notes after the results.", "structure": {"cell": {"a": 6.962}, "sites": [["Ag", "4a", 0.0643, 0.0643, 0.0643], ["Ag", "12b", 0.0421, 0.8705, 0.7001], ["Al", "4a", 0.6892, 0.6892, 0.6892]], "relaxed_in": "r²SCAN", "starting_structure": "a guess, made by putting other elements into another crystal's structure, and relaxing or resizing it with learned potentials"}, "values": {"plasma_frequency_eV": 3.55, "rms_fermi_velocity_1e5_m_per_s": 5.41, "resistivity_times_mean_free_path_1e-16_ohm_m2": 23.8}, "ground_state": {"method": "r²SCAN", "program": "dft", "energy_above_hull_meV_per_atom": 0, "magnetic_order": "none"}, "notes_on_the_results": {"notes": ["On their own k-mesh, these sums have 0.28 states per eV and atom at the Fermi level.", "The remaining notes are on the crystal's structure and ground state.", "Learned potentials relaxed some other structures of this formula and put them higher, and DFT didn't calculate them, so one may still be lower."]}, "run_times": {"this_property": ["r²SCAN single point with band energies, 3 runs (20 atoms, 128 k-points): from 25 s (bands at 48 k-points) to 2.0 min (bands at 320 k-points) on 16 vCPUs, summing to 2.9 min.", "BoltzTraP2, band interpolation and Boltzmann transport, 2 runs (20 atoms): 6 s (8 bands, 22 irreducible k-points) and 7 s (9 bands, 48 irreducible k-points) on 4 vCPUs (AMD EPYC).", "Together these used 47 vCPU-minutes."]}}